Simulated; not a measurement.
{"series": "O at the (10-11)[1-210] symmetric tilt boundary of hcp metals", "what_changes": "the host", "about": "These values are gathered from the members' own records, and the series may have further members that aren't given here. A pair of members is compared in the methods that have both. The methods disagree on it if two put it in opposite orders, each by more than any stated margin, and it's otherwise too close to tell if one is within that margin. Signs are counted likewise. A percentage is null where the mean size is within the margin. Agreement between methods doesn't show that they're right.", "quantities": [{"quantity": "segregation energy, in eV: the guest's lowest form at the boundary less its lowest in the bulk, so negative where it's bound", "methods_and_checks": [{"for": ["Ti", "Ru"], "about": "r²SCAN relaxations, from a learned potential's search, with the other methods as single points on those structures, scaled to their own lattices. They're at 0 K, with one guest in a small periodic cell. In our tests on 14 cases in metals, twice the area moved the lowest segregation energy by 0.04 eV on average (6% of the mean size, and at most 0.20 eV), and the change in the work of separation by 0.05 eV on average (5% of the mean size, and at most 0.39 eV). Harder searches on other potentials found a form over 0.05 eV lower, in the bulk or at the boundary, in none of 40 random cases, and on the faces in 1 of 40. This sort missed its lab check, of segregation energies in metals. Differences between guests' enthalpies in one metal were off by 0.43 eV, or 139% of their measured size. The median of three of our higher-energy boundaries stood for a polycrystal. Ours is the lowest site's energy at 0 K, while a measurement is made hot, and averages over many sites."}, {"for": ["Co"], "about": "In our tests on 14 cases in metals, twice the area moved the lowest segregation energy by 0.04 eV on average (6% of the mean size, and at most 0.20 eV), and the change in the work of separation by 0.05 eV on average (5% of the mean size, and at most 0.39 eV). Harder searches on other potentials found a form over 0.05 eV lower, in the bulk or at the boundary, in none of 40 random cases, and on the faces in 1 of 40. This sort missed its lab check, of segregation energies in metals. Differences between guests' enthalpies in one metal were off by 0.43 eV, or 139% of their measured size. The median of three of our higher-energy boundaries stood for a polycrystal. Ours is the lowest site's energy at 0 K, while a measurement is made hot, and averages over many sites."}], "members": [{"member": "Ti", "r²SCAN": -0.05, "PBEsol": -0.03, "RPBE": -0.04}, {"member": "Co"}, {"member": "Ru", "r²SCAN": -0.85, "PBEsol": -0.88, "RPBE": -0.77}]}, {"quantity": "change in the ideal work of separation, in eV for each guest, when the boundary is parted into two free faces, with the guest in its lowest form on or just under either face", "methods_and_checks": [{"for": ["Ti", "Ru"], "about": "r²SCAN relaxations, from a learned potential's search, with the other methods as single points on those structures, scaled to their own lattices. They're at 0 K, with one guest in a small periodic cell. In our tests on 14 cases in metals, twice the area moved the lowest segregation energy by 0.04 eV on average (6% of the mean size, and at most 0.20 eV), and the change in the work of separation by 0.05 eV on average (5% of the mean size, and at most 0.39 eV). Harder searches on other potentials found a form over 0.05 eV lower, in the bulk or at the boundary, in none of 40 random cases, and on the faces in 1 of 40. This sort passed its lab check, of the sign of a guest's effect on cohesion in metals. Most of those measurements are loose, and the size of the change is unchecked."}, {"for": ["Co"], "about": "In our tests on 14 cases in metals, twice the area moved the lowest segregation energy by 0.04 eV on average (6% of the mean size, and at most 0.20 eV), and the change in the work of separation by 0.05 eV on average (5% of the mean size, and at most 0.39 eV). Harder searches on other potentials found a form over 0.05 eV lower, in the bulk or at the boundary, in none of 40 random cases, and on the faces in 1 of 40. This sort passed its lab check, of the sign of a guest's effect on cohesion in metals. Most of those measurements are loose, and the size of the change is unchecked."}], "members": [{"member": "Ti", "note": "In r²SCAN, PBEsol and RPBE, on the faces, the cell without the guest is magnetic, which may be an artefact.", "r²SCAN": -0.11, "PBEsol": -0.25, "RPBE": -0.34}, {"member": "Co"}, {"member": "Ru", "r²SCAN": -3.39, "PBEsol": -3.58, "RPBE": -3.47}]}]}